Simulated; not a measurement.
{"formula": "TlGaSiO4", "space_group": "P31c", "property": "Bader charges", "method": {"name": "r²SCAN, with Bader's analysis of the density", "program": "our DFT code", "known_error": "In our tests on over 100 crystals, our DFT code's and VASP's mean charges of an element differed by 0.01 e in the median, and by about 0.3 e at most, in perchlorates, where our DFT code's match a calculation with all the electrons."}, "notes": ["A Bader charge is not an oxidation state: in a salt it's usually smaller, and in an alloy it also counts how the atoms share the space.", "Our own script averages the atoms' charges, and gives any maximum of the density on a bond between two like atoms of a non-metal or metalloid to those atoms.", "The values leave out spin–orbit coupling.", "The remaining notes are on the crystal's structure and ground state.", "The gap in r²SCAN is typically 20 to 30% too narrow, by our tests.", "With spin–orbit coupling a gap in r²SCAN is usually too narrow, so it needn't be nearer the real one than the gap without."], "values": {"mean_charges_e": {"Tl": 0.81, "Ga": 2.02, "Si": 3.33, "O": -1.54}, "mean_basin_volumes_Å3": {"Tl": 28.8, "Ga": 8.6, "Si": 2.8, "O": 16.5}}, "structure": {"cell": {"a": 5.263, "c": 8.989}, "sites": [["Tl", "2a", 0, 0, 0], ["Ga", "2b", "1/3", "2/3", 0.2004], ["Si", "2b", "1/3", "2/3", 0.8173], ["O", "2b", "1/3", "2/3", 0.9976], ["O", "6c", 0.0238, 0.3933, 0.7598]], "relaxed_in": "r²SCAN", "starting_structure": "a guess, made by putting other elements into another crystal's structure, and relaxing or resizing it with learned potentials"}, "ground_state": {"method": "r²SCAN", "program": "our DFT code", "energy_above_hull_meV_per_atom": 0, "magnetic_order": "none"}, "run_times": {"this_property": ["Our DFT code, r²SCAN single point with Bader charges (14 atoms, 245 k-points): 40 s on 4 vCPUs (Intel Xeon)."]}}